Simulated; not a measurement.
{"material": "R-3m PtCoO₂(01-12) on F-43m SiC(110)", "family": "metals on semiconductors and insulators", "design": {"substrate": "SiC", "film": "PtCoO2", "fit": 1}, "method": "One abrupt interface between two stoichiometric slabs in vacuum, at 0 K, with the film strained to the substrate. Indices are on the axes of each space group's standard setting. Each crystal was relaxed beforehand in r²SCAN+rVV10 in VASP. The learned potential PET-MAD ranked its faces and endings, and with D3 chose the arrangement, and but for magnetic metals and some other magnets set the film's thinning and inner displacements and each slab's far face, which DFT holds as they are. r²SCAN+rVV10 in our DFT code (PAW, 480 eV, dipole correction) relaxed up to 6 Å on each side of the interface, and the same atoms of each slab alone, for up to three pairs of endings. The values are those of the pair with the highest work of separation less the cost of its two cuts, which is the potential's less what the bare slabs gain in DFT. Band edges are those of the unstrained bulk crystals in HSE06, plus any spin–orbit shift from r²SCAN in VASP, lined up by the atoms' potentials in each slab's middle, and followed to the interface along any field there.", "check_against_measurements": {"summary": "The barriers were compared with published measurements on 249 pairs, whatever face was measured and with a pair's two barriers related by its measured gap, and were 0.45 eV off for electrons and 0.53 for holes (root mean square), with the largest misses on wide gaps. Their differences between two substrates under one metal beat predicting none, though for electrons only narrowly without the gaps of over 5 eV, but those between two metals on one substrate didn't: they were 0.44 eV off against 0.38, though 70% of those measured at 0.2 eV or more had the right sign. The works were compared with those of 62 pairs, mostly from liquid drops on ceramics or glass and then raised by 28% (the median by which the solid metals' calculated surface energies exceed their liquids' measured surface tensions), and were 0.76 J/m² too high on average, most of all on nitrides, SiC and diamond, and their differences were worse than predicting none (1.04 against 0.54 J/m²). The dipole is unchecked. Where two metals' barriers were calculated to differ by 0.65 eV or more, the measured difference was typically a third of that, so a ranking of metals is the calculation's, and may not hold in real contacts. The 25 electron barriers that were calculated at 0.6 eV or less, with 1.5 eV or more for holes, were 0.5 eV too low on average. About a fifth of the library was added after this comparison: most of its magnets, ordered alloys and semimetals, every crystal of over 24 atoms, and those with Pr, Nd or a noble gas. Eleven electron barriers with those metals, seven of them Cr's, were then 0.77 eV off, or 0.43 without Cr on BN, which was 2.2 eV too low. Three more were stopped unfinished.", "properties": {"electron barrier": {"bar": "missed, with an error in a change of substrate of 0.63 eV, against a bar of 0.40 and 1.31 for predicting no change", "least_change_taken_as_resolved": "0.65 eV"}, "hole barrier": {"bar": "missed, with an error in a change of substrate of 0.80 eV, against a bar of 0.40 and 1.71 for predicting no change", "least_change_taken_as_resolved": "0.8 eV"}}, "failed": {"a barrier's change between two metals on one substrate": "an error of 0.44 eV, against a bar of 0.40 and 0.38 for predicting no change", "work of separation": "an error in a change of 1.04 J/m², against a bar of 0.45 and 0.54 for predicting no change"}}, "warnings": ["Nothing tests how far the two crystals would react in time, or whether this interface could be grown. Other faces, endings or oxygen contents can give very different values."], "caution": "Some of these results are doubtful; see the notes after them.", "substrate": {"formula": "SiC", "space_group": "F-43m", "lattice_lengths_A": [4.35, 4.35, 4.35], "face": "(110)", "cells_in_the_ending": 1, "outer_planes_before_relaxing": "SiC, SiC at 1.5 Å", "on_the_relaxed_bare_face": "each element's outermost atom lies at a depth of 0.0 Å for C and 0.2 Å for Si", "hse06_gap_eV": 2.22, "r2scan_rvv10_gap_without_spin_orbit_coupling_eV": 1.68, "spin_orbit_coupling_included": false, "bare_ionisation_energy_eV": 6.71, "bare_electron_affinity_eV": 4.49}, "film": {"formula": "PtCoO2", "space_group": "R-3m", "lattice_lengths_A": [2.815, 2.815, 17.819], "face": "(01-12)", "cells_in_the_ending": 1, "outer_planes_before_relaxing": "O, PtCo at 0.5 Å, O at 1.1 Å, O at 2.4 Å", "on_the_relaxed_bare_face": "each element's outermost atom lies at a depth of 0.0 Å for O, 0.5 Å for Co and 0.5 Å for Pt", "note": "The lattice lengths are the unstrained crystal's, and the bare levels the strained film's.", "bare_work_function_eV": 5.01}, "fit": "3 cells of PtCoO₂(01-12) on 4 of SiC(110), with [01-1-1] along [1-10], in 53.5 Å² and 156 atoms; the film is strained by +3.0% and −0.1% in the plane and −0.9% along its normal", "values": {"electron_barrier_eV": 0.58, "hole_barrier_eV": 1.64, "work_of_separation_J_per_m2": 2.74, "shortest_distance_across_A": 1.72, "interface_dipole_eV": -0.06}, "standard_errors": {}, "definitions": {"electron_barrier_eV": "The substrate's conduction edge less the Fermi level.", "hole_barrier_eV": "The Fermi level less the substrate's valence edge.", "work_of_separation_J_per_m2": "The energy to part the interface into two relaxed slabs, with the film still strained.", "shortest_distance_across_A": "The shortest distance between an atom of the substrate and one of the film.", "interface_dipole_eV": "How far joining raises the film's levels against the substrate's, from where a common vacuum level puts them."}, "search": ["the learned potential PET-MAD, with D3's dispersion, relaxed 32 placings, and has a work of separation of 2.93 J/m² for this one", "SiC ends, before relaxing and in one cell of its face, in SiC, SiC at 1.5 Å", "PtCoO₂ ends, before relaxing and in one cell of its face, in O, PtCo at 0.5 Å, O at 1.1 Å, O at 2.4 Å"], "other_endings": [], "bonding": "shortest distance across 1.72 Å (O–Si, the film's atom first); contacts within 1.17 times their covalent radii and 0.7 Å of both atoms' shortest: O–Si 3.7 per nm² at 1.72–1.73 Å, Co–C 3.7 per nm² at 2.03–2.06 Å, Pt–C 3.7 per nm² at 2.28–2.41 Å, Pt–Si 3.7 per nm² at 2.41–2.49 Å", "structure": {"cell_A": [[6.152, 0.0, 0.0], [0.0, 8.701, 0.0], [0.0, 0.0, 43.2]], "symbols": "Si C Si C Si C Si C Si C Si C Si C Si C Si C Si C Si C Si C Si C Si C Si C Si C Si C Si C Si C Si C Si C Si C Si C Si C Si C Si C Si C Si C Si C Si C Si C Si C Si C Si C Si C Si C Si C Si C Si C Si C Si C Si C Si C Si C Si C Si C Si C Si C O Co Pt O O Co Pt O O Co Pt O O Co Pt O O Co Pt O O Co Pt O O Co Pt O O Co Pt O O Co Pt O O Co Pt O O Co Pt O O Co Pt O O Co Pt O O Co Pt O O Co Pt O", "substrate_atoms": 96, "positions_from_the_learned_potential_A": [[1.53, 1.95, 7.52], [6.15, 1.13, 7.29], [6.15, 0.0, 8.76], [1.54, 3.29, 8.79], [1.54, 2.17, 10.36], [6.15, 1.08, 10.34], [6.15, 0.0, 11.88], [1.54, 3.27, 11.88], [1.54, 2.18, 13.42], [0.0, 1.09, 13.42], [0.0, 0.0, 14.96], [1.54, 3.26, 14.96], [1.54, 2.18, 16.49], [0.0, 1.09, 16.49], [0.0, 0.0, 18.03], [1.54, 3.26, 18.03], [1.54, 2.18, 19.56], [0.0, 1.09, 19.56], [0.01, 8.68, 21.07], [1.54, 3.3, 21.09], [1.56, 2.15, 22.57], [0.03, 1.11, 22.56], [0.03, 0.04, 24.05], [1.58, 3.27, 24.0], [1.53, 6.3, 7.52], [6.15, 5.48, 7.29], [6.15, 4.35, 8.76], [1.54, 7.64, 8.79], [1.54, 6.52, 10.36], [6.15, 5.43, 10.34], [6.15, 4.35, 11.88], [1.54, 7.62, 11.88], [1.54, 6.53, 13.42], [0.0, 5.44, 13.42], [0.0, 4.35, 14.96], [1.54, 7.61, 14.96], [1.54, 6.53, 16.49], [0.0, 5.44, 16.49], [0.0, 4.35, 18.03], [1.54, 7.61, 18.03], [1.54, 6.52, 19.57], [6.15, 5.44, 19.57], [6.14, 4.37, 21.12], [1.53, 7.58, 21.11], [1.54, 6.5, 22.69], [6.12, 5.45, 22.73], [6.13, 4.12, 24.05], [1.55, 7.65, 24.11], [4.61, 1.95, 7.52], [3.07, 1.13, 7.29], [3.08, 0.0, 8.76], [4.61, 3.29, 8.79], [4.61, 2.17, 10.36], [3.07, 1.08, 10.34], [3.08, 0.0, 11.88], [4.61, 3.27, 11.88], [4.61, 2.18, 13.42], [3.08, 1.09, 13.42], [3.08, 0.0, 14.96], [4.61, 3.26, 14.96], [4.61, 2.18, 16.49], [3.08, 1.09, 16.49], [3.08, 0.0, 18.03], [4.61, 3.26, 18.03], [4.61, 2.17, 19.56], [3.07, 1.08, 19.56], [3.07, 8.67, 21.08], [4.61, 3.27, 21.09], [4.61, 2.12, 22.59], [3.06, 1.09, 22.55], [3.0, 0.06, 24.1], [4.59, 3.13, 24.12], [4.61, 6.3, 7.52], [3.07, 5.48, 7.29], [3.08, 4.35, 8.76], [4.61, 7.64, 8.79], [4.61, 6.52, 10.36], [3.07, 5.43, 10.34], [3.08, 4.35, 11.88], [4.61, 7.62, 11.88], [4.61, 6.53, 13.42], [3.08, 5.44, 13.42], [3.08, 4.35, 14.96], [4.61, 7.61, 14.96], [4.61, 6.53, 16.49], [3.08, 5.44, 16.49], [3.08, 4.35, 18.03], [4.61, 7.61, 18.03], [4.62, 6.53, 19.58], [3.08, 5.44, 19.57], [3.09, 4.37, 21.1], [4.62, 7.6, 21.13], [4.61, 6.59, 22.77], [3.11, 5.47, 22.68], [3.1, 4.2, 24.02], [4.58, 7.89, 24.16], [1.34, 1.0, 35.91], [2.41, 8.26, 35.43], [5.61, 1.01, 35.38], [3.62, 1.01, 35.0], [2.01, 8.26, 33.63], [3.14, 1.01, 33.16], [0.06, 8.26, 33.11], [4.27, 8.26, 32.64], [2.63, 1.01, 31.33], [3.76, 8.26, 30.83], [0.69, 1.01, 30.83], [4.89, 1.01, 30.31], [3.26, 8.28, 29.02], [4.41, 1.02, 28.48], [1.31, 8.28, 28.53], [5.52, 8.28, 28.02], [3.96, 1.05, 26.62], [5.01, 8.17, 26.15], [2.05, 1.03, 26.12], [0.05, 0.94, 25.5], [1.34, 3.9, 35.91], [2.41, 2.45, 35.43], [5.61, 3.91, 35.38], [3.62, 3.91, 35.0], [2.01, 2.46, 33.63], [3.14, 3.91, 33.16], [0.06, 2.46, 33.11], [4.27, 2.46, 32.64], [2.63, 3.91, 31.33], [3.76, 2.46, 30.83], [0.69, 3.91, 30.83], [4.9, 3.9, 30.33], [3.26, 2.45, 29.01], [4.41, 3.88, 28.52], [1.32, 2.44, 28.51], [5.55, 2.44, 27.96], [3.91, 3.86, 26.72], [5.04, 2.52, 26.05], [1.97, 3.93, 26.21], [0.0, 4.11, 25.77], [1.34, 6.81, 35.91], [2.41, 5.35, 35.43], [5.61, 6.81, 35.38], [3.62, 6.81, 35.0], [2.01, 5.36, 33.63], [3.14, 6.81, 33.16], [0.06, 5.36, 33.11], [4.27, 5.36, 32.64], [2.63, 6.81, 31.33], [3.76, 5.36, 30.83], [0.69, 6.81, 30.83], [4.89, 6.81, 30.33], [3.27, 5.35, 29.01], [4.38, 6.83, 28.53], [1.35, 5.35, 28.5], [5.53, 5.36, 28.08], [3.81, 6.84, 26.71], [4.97, 5.41, 26.32], [1.84, 6.83, 26.18], [6.08, 6.72, 25.82]], "relaxed_positions_A": [[1.53, 1.95, 7.52], [6.15, 1.13, 7.29], [6.15, 0.0, 8.76], [1.54, 3.29, 8.79], [1.54, 2.17, 10.36], [6.15, 1.08, 10.34], [6.15, 0.0, 11.88], [1.54, 3.27, 11.88], [1.54, 2.18, 13.42], [0.0, 1.09, 13.42], [0.0, 0.0, 14.96], [1.54, 3.26, 14.96], [1.54, 2.18, 16.49], [0.0, 1.09, 16.49], [0.0, 0.0, 18.03], [1.54, 3.26, 18.03], [1.54, 2.18, 19.56], [-0.0, 1.08, 19.56], [0.0, 8.68, 21.08], [1.53, 3.3, 21.09], [1.56, 2.14, 22.57], [0.02, 1.11, 22.56], [0.03, 0.05, 24.06], [1.58, 3.24, 24.02], [1.53, 6.3, 7.52], [6.15, 5.48, 7.29], [6.15, 4.35, 8.76], [1.54, 7.64, 8.79], [1.54, 6.52, 10.36], [6.15, 5.43, 10.34], [6.15, 4.35, 11.88], [1.54, 7.62, 11.88], [1.54, 6.53, 13.42], [0.0, 5.44, 13.42], [0.0, 4.35, 14.96], [1.54, 7.61, 14.96], [1.54, 6.53, 16.49], [0.0, 5.44, 16.49], [0.0, 4.35, 18.03], [1.54, 7.61, 18.03], [1.54, 6.52, 19.57], [6.15, 5.44, 19.58], [6.14, 4.37, 21.12], [1.53, 7.58, 21.12], [1.53, 6.5, 22.7], [6.13, 5.44, 22.74], [6.14, 4.12, 24.07], [1.54, 7.66, 24.13], [4.61, 1.95, 7.52], [3.07, 1.13, 7.29], [3.08, 0.0, 8.76], [4.61, 3.29, 8.79], [4.61, 2.17, 10.36], [3.07, 1.08, 10.34], [3.08, 0.0, 11.88], [4.61, 3.27, 11.88], [4.61, 2.18, 13.42], [3.08, 1.09, 13.42], [3.08, 0.0, 14.96], [4.61, 3.26, 14.96], [4.61, 2.18, 16.49], [3.08, 1.09, 16.49], [3.08, 0.0, 18.03], [4.61, 3.26, 18.03], [4.61, 2.17, 19.57], [3.07, 1.08, 19.57], [3.07, 8.66, 21.09], [4.61, 3.27, 21.1], [4.6, 2.13, 22.6], [3.06, 1.09, 22.56], [2.98, 0.07, 24.12], [4.59, 3.15, 24.15], [4.61, 6.3, 7.52], [3.07, 5.48, 7.29], [3.08, 4.35, 8.76], [4.61, 7.64, 8.79], [4.61, 6.52, 10.36], [3.07, 5.43, 10.34], [3.08, 4.35, 11.88], [4.61, 7.62, 11.88], [4.61, 6.53, 13.42], [3.08, 5.44, 13.42], [3.08, 4.35, 14.96], [4.61, 7.61, 14.96], [4.61, 6.53, 16.49], [3.08, 5.44, 16.49], [3.08, 4.35, 18.03], [4.61, 7.61, 18.03], [4.61, 6.53, 19.58], [3.08, 5.44, 19.57], [3.08, 4.37, 21.11], [4.62, 7.59, 21.14], [4.61, 6.59, 22.78], [3.1, 5.46, 22.7], [3.08, 4.2, 24.06], [4.57, 7.89, 24.18], [1.36, 1.01, 35.93], [2.42, 8.26, 35.44], [5.63, 1.02, 35.39], [3.64, 1.01, 35.01], [2.03, 8.27, 33.64], [3.16, 1.02, 33.17], [0.08, 8.27, 33.12], [4.29, 8.27, 32.65], [2.65, 1.02, 31.34], [3.78, 8.27, 30.84], [0.71, 1.02, 30.84], [4.92, 1.02, 30.33], [3.27, 8.29, 29.03], [4.42, 1.03, 28.5], [1.31, 8.3, 28.57], [5.54, 8.28, 28.03], [3.98, 1.05, 26.63], [5.02, 8.16, 26.15], [2.07, 1.05, 26.13], [0.07, 0.95, 25.52], [1.36, 3.91, 35.93], [2.42, 2.46, 35.44], [5.63, 3.92, 35.39], [3.64, 3.91, 35.01], [2.03, 2.47, 33.64], [3.16, 3.92, 33.17], [0.08, 2.47, 33.12], [4.29, 2.47, 32.65], [2.65, 3.92, 31.34], [3.78, 2.47, 30.84], [0.71, 3.92, 30.84], [4.92, 3.91, 30.35], [3.28, 2.46, 29.03], [4.43, 3.89, 28.54], [1.33, 2.44, 28.55], [5.56, 2.45, 27.99], [3.92, 3.87, 26.75], [5.05, 2.52, 26.06], [1.98, 3.96, 26.28], [0.02, 4.12, 25.8], [1.36, 6.81, 35.93], [2.42, 5.36, 35.44], [5.63, 6.82, 35.39], [3.64, 6.82, 35.01], [2.03, 5.37, 33.64], [3.16, 6.82, 33.17], [0.08, 5.37, 33.12], [4.29, 5.37, 32.65], [2.65, 6.82, 31.34], [3.78, 5.37, 30.84], [0.71, 6.82, 30.84], [4.92, 6.82, 30.35], [3.28, 5.36, 29.03], [4.4, 6.84, 28.55], [1.35, 5.38, 28.53], [5.54, 5.37, 28.09], [3.82, 6.84, 26.74], [4.97, 5.42, 26.33], [1.84, 6.83, 26.22], [6.08, 6.71, 25.84]], "largest_force_eV_per_A": 0.041}, "notes_on_the_results": {"known_limit": "Against measurements of liquid metals on crystals with a gap, this method's works of separation did worse than predicting no change. They are those of ideal, clean faces, and can be many times the measured ones, above all on diamond, SiC and nitrides. Our DFT code often warns that a k-mesh, which is shifted off Γ, lacks the crystal's symmetry. For 107 bulk crystals with that warning, the HSE06 gaps were within 0.1 eV of VASP's. Its effect on the slabs is untested. ", "warnings": ["Alone, the slab of SiC has states deep in its gap, as a face that isn't fully reconstructed does. Its bare levels, the dipole and the work may therefore be far from a real surface's, and so may the line-up where the crystals hardly bond."]}, "run_times": ["structure search with the learned potential PET-MAD and D3 (156 atoms): 311 s on 16 vCPUs (AMD EPYC).", "r²SCAN+rVV10 potentials and edges of a bulk crystal in our DFT code (2 atoms): 6 s on 16 vCPUs (Intel Xeon).", "HSE06 band edges of a bulk crystal in our DFT code (2 atoms): 8 s on 16 vCPUs (Intel Xeon).", "r²SCAN+rVV10 relaxation of a slab in our DFT code, 3 runs (60 to 156 atoms): 51 to 327 s each on 16 vCPUs (AMD EPYC, Intel Xeon).", "r²SCAN+rVV10 single point of a slab in our DFT code, 3 runs (60 to 156 atoms): 51 to 246 s each on 16 vCPUs (AMD EPYC, Intel Xeon)."]}